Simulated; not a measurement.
{"material": "amorphous Si₉₁Al₉ oxynitride with 36% N", "family": "silicate, aluminate and oxynitride glasses", "design": {"Al": 9, "Mg": 0, "Sr": 0, "La": 0, "Y": 0, "Sc": 0, "Ta": 0, "Ti": 0, "nitrogen": 36}, "nominal_atomic_percent": {"Si": 34.25, "Al": 3.39, "O": 39.91, "N": 22.45}, "method": "One small cell of this glass, which a learned potential quenched from the melt. r²SCAN in the DFT code relaxed the atoms without spin, in a cell whose volume the potential had set, and HSE06 was run on the result. A gap lies between a cell's highest filled and lowest empty levels at Γ, so tail and defect states count. The formation energy is from the elements' crystals and O₂ and N₂ molecules, with no correction. The quench is many orders of magnitude faster than any real melt's, and the glass has no hydrogen or pores, so a deposited film may be denser or lighter. This composition may crystallise, unmix or lose nitrogen when it is really melted.", "check_against_measurements": "None of these values has been checked against measurements.", "atoms_in_the_cell": {"Al": 2, "N": 18, "O": 32, "Si": 28}, "shows_crystalline_order": false, "formation_energy_ev_per_atom": -2.169, "r2scan_gap_ev": 4.377, "hse06_gap_ev": 5.333, "relaxation": {"converged": true, "steps": 5, "energy_change_ev": -0.094, "largest_force_left_ev_per_angstrom": 0.051}, "structure_from_the_learned_potential": {"cubic_cell_side_angstrom": 10.085, "positions_angstrom": {"Al": [[2.489, 4.317, 5.083], [7.975, 3.665, 0.272]], "N": [[4.028, 8.83, 4.9], [6.057, 3.147, 7.772], [0.406, 6.46, 8.281], [8.552, 7.84, 9.808], [6.474, 9.173, 3.522], [0.37, 1.212, 2.89], [8.796, 0.106, 4.824], [7.395, 5.964, 8.668], [6.203, 0.426, 6.063], [5.28, 7.321, 9.833], [8.881, 3.569, 3.959], [7.39, 5.113, 6.08], [8.275, 2.436, 6.31], [9.822, 0.375, 0.262], [6.794, 7.134, 1.616], [9.949, 0.574, 7.61], [9.255, 5.018, 0.243], [9.125, 8.766, 2.393]], "O": [[0.62, 3.118, 1.461], [4.244, 8.009, 2.287], [1.227, 3.487, 9.049], [5.039, 5.802, 7.567], [1.017, 8.056, 0.362], [6.487, 7.778, 5.985], [6.25, 3.96, 0.134], [4.893, 1.665, 0.142], [7.459, 0.773, 8.406], [4.466, 5.516, 1.792], [0.896, 1.548, 5.675], [3.779, 3.672, 9.091], [1.433, 3.701, 3.912], [2.555, 4.073, 6.759], [9.124, 7.28, 6.187], [4.282, 0.468, 2.577], [2.916, 7.069, 8.703], [1.729, 6.966, 5.769], [1.747, 5.543, 0.451], [6.233, 4.143, 3.159], [6.776, 1.757, 3.825], [8.019, 2.714, 1.713], [2.099, 9.419, 6.652], [2.55, 1.648, 7.819], [4.672, 8.525, 7.541], [10.067, 4.871, 6.037], [3.928, 4.692, 4.263], [2.377, 1.231, 0.92], [8.867, 2.625, 9.288], [3.953, 3.009, 2.202], [1.232, 9.011, 4.157], [7.9, 6.848, 3.988]], "Si": [[9.404, 1.161, 6.061], [6.978, 7.154, 9.964], [0.693, 4.318, 0.247], [2.302, 8.52, 5.309], [7.089, 0.349, 4.54], [0.236, 2.917, 3.242], [0.791, 1.348, 1.242], [9.019, 6.241, 9.163], [4.725, 9.167, 3.317], [7.602, 7.983, 2.854], [3.898, 1.574, 1.456], [2.547, 3.268, 8.134], [9.636, 8.759, 0.696], [1.577, 6.83, 9.521], [5.252, 3.047, 9.362], [9.007, 1.071, 8.953], [1.472, 0.752, 7.042], [9.96, 9.776, 3.584], [6.457, 4.957, 7.555], [4.477, 7.132, 8.361], [7.679, 6.773, 5.586], [5.085, 6.941, 1.424], [8.672, 4.012, 5.638], [6.887, 1.719, 7.157], [0.36, 6.41, 6.566], [5.336, 8.96, 6.144], [4.639, 4.326, 2.878], [7.425, 3.062, 3.142]]}}, "structure_relaxed_by_dft": {"cubic_cell_side_angstrom": 10.085, "positions_angstrom": {"Al": [[2.569, 4.211, 5.068], [7.977, 3.662, 0.272]], "N": [[4.014, 8.829, 4.891], [6.065, 3.145, 7.803], [0.414, 6.432, 8.292], [8.552, 7.849, 9.79], [6.455, 9.181, 3.534], [0.372, 1.2, 2.876], [8.793, 0.126, 4.811], [7.392, 5.951, 8.677], [6.197, 0.43, 6.062], [5.283, 7.322, 9.828], [8.89, 3.536, 3.967], [7.377, 5.111, 6.067], [8.272, 2.431, 6.332], [9.821, 0.387, 0.254], [6.796, 7.145, 1.614], [9.926, 0.578, 7.609], [9.256, 5.026, 0.254], [9.124, 8.775, 2.379]], "O": [[0.624, 3.114, 1.462], [4.24, 8.03, 2.279], [1.224, 3.515, 9.045], [5.038, 5.808, 7.556], [1.011, 8.055, 0.357], [6.482, 7.774, 5.992], [6.241, 3.953, 0.162], [4.9, 1.65, 0.14], [7.443, 0.758, 8.404], [4.471, 5.536, 1.797], [0.893, 1.535, 5.675], [3.78, 3.667, 9.105], [1.476, 3.642, 3.907], [2.572, 4.029, 6.749], [9.103, 7.273, 6.221], [4.26, 0.48, 2.583], [2.921, 7.066, 8.706], [1.703, 6.997, 5.787], [1.765, 5.552, 0.457], [6.274, 4.169, 3.119], [6.762, 1.77, 3.821], [8.017, 2.681, 1.699], [2.093, 9.425, 6.661], [2.536, 1.646, 7.844], [4.65, 8.525, 7.522], [10.052, 4.86, 6.056], [3.989, 4.667, 4.27], [2.377, 1.248, 0.911], [8.853, 2.636, 9.258], [3.978, 3.016, 2.19], [1.225, 9.028, 4.169], [7.911, 6.881, 3.996]], "Si": [[9.4, 1.16, 6.058], [6.979, 7.163, 9.964], [0.697, 4.34, 0.252], [2.289, 8.534, 5.32], [7.077, 0.367, 4.538], [0.243, 2.902, 3.248], [0.789, 1.36, 1.229], [9.016, 6.239, 9.159], [4.709, 9.181, 3.307], [7.597, 7.993, 2.851], [3.904, 1.582, 1.449], [2.547, 3.26, 8.151], [9.63, 8.766, 0.682], [1.579, 6.827, 9.519], [5.253, 3.043, 9.385], [8.991, 1.079, 8.95], [1.454, 0.758, 7.058], [9.95, 9.779, 3.582], [6.451, 4.945, 7.554], [4.485, 7.138, 8.357], [7.677, 6.78, 5.586], [5.09, 6.964, 1.423], [8.663, 4.005, 5.645], [6.877, 1.726, 7.172], [0.348, 6.406, 6.576], [5.34, 8.953, 6.129], [4.679, 4.329, 2.855], [7.438, 3.053, 3.121]]}}, "run_times": ["a learned potential's quench at 7 K/ps in LAMMPS, 4 melts to a run, 4 runs (396 to 401 atoms): 4,879 to 5,026 s each on 4 vCPUs (AMD EPYC).", "a learned potential's quench of 6 small cells in LAMMPS (80 atoms): 250 s on 4 vCPUs (AMD EPYC).", "r²SCAN relaxation, 6 runs (77 to 82 atoms): 13 to 46 s each on 16 vCPUs (AMD EPYC, Intel Xeon).", "r²SCAN single point, 6 runs (77 to 82 atoms): 5 to 6 s each on 16 vCPUs (AMD EPYC).", "HSE06 single point, 6 runs (77 to 82 atoms): 10 to 42 s each on 16 vCPUs (AMD EPYC, Intel Xeon)."]}